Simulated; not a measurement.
{"reaction": "SiCl3(CH2CH2CH3) + Si(OCH3)(OSiH3)3 → Si(OSiH3)3(OSiCl2(CH2CH2CH3)) + CH3Cl", "site": "Si(OCH3)(OSiH3)3 stands for a methoxy group. The surface is silica.", "what": "Exchange. It breaks Si–Cl and C–O, and makes Si–O and C–Cl.", "about": "In area-selective deposition, unwanted growth often starts at a few sites or flaws of the surface that should stay bare. This is one first reaction at such a site, of a precursor, a fragment of one, an inhibitor, a co-reactant or a by-product. The second reactant is a small molecule that stands for one site of a surface, and its other groups only cap the bonds that would go on into the solid. It's free in the gas, so it lacks the solid's stiffness, crowding and neighbouring sites, and a cap that bends round and binds can set a value or a trend. Each molecule is taken as a monomer, though some dimerise, as many of Al's do. The entropies and rates are those of two free molecules, so they don't give a chance of sticking to a surface. The reaction was listed by rule, so the same pair may react faster in another way, and its molecules may never have been made. A complex may be held by a cap, and needn't be the lowest. Formulas show which atoms were joined at the start, and no multiple bonds.", "method": {"program": "PySCF 2.15.1, in Gaussian basis sets with density fitting. Elements beyond Kr have scalar-relativistic core potentials, and lighter ones no relativity.", "search": "The learned potential OrbMol-v2 searched each molecule's shapes, conformers and spins. It sought the path from random guesses with the bonds half made, and by drawing the free molecules together, and followed each saddle down on both sides. Isomers of one complex are taken to interconvert freely.", "structures": "The lowest few forms of each molecule and the lowest path's saddles were relaxed in ωB97X-D3(BJ), in def2-TZVP with def2-SVP on C and H. So were that path's intermediates, and the reactants' complex and the deepest one where the potential binds them by over 34 kJ/mol, in one whole spin. That functional also gave the harmonic vibrations (by finite differences), the dipoles, the Mayer bond orders and the Hirshfeld charges, whose free atoms are spherical, spin-restricted Hartree–Fock ones.", "energies": "Single points on those structures in def2-TZVPD, with no counterpoise correction. ωB97M-V is the main method, and each molecule has the spin that is lowest in it. Open shells are unrestricted, and so is a singlet saddle, pair's complex or molecule with a partly filled d shell, where ωB97X-D3(BJ) finds that lower. Those states were tested for stability only in that functional, from which the others start. The d⁰ molecules of Cr, Ru and Os were tested too, unless a doubt says otherwise, but are taken as open shells only where all four functionals prefer that by 8 kJ/mol or more, since exact exchange favours it. Other singlet molecules are restricted and untested. r²SCAN has no exact exchange, and usually puts barriers too low. Spin–orbit coupling is left out, but for the levels of free O, OH and halogen atoms, which are from separate first-order PBE0 runs in our DFT code.", "thermal_terms": "Ideal gases at 1 bar, of rigid rotors with unscaled harmonic vibrations, each in one conformer. The entropy of modes under about 100 cm⁻¹ is damped by Grimme's formula. All the methods share these terms.", "rates": "Transition-state theory from the free reactants over each saddle, with Eckart's tunnelling. That is in series with their meeting, as hard spheres 5 Å across, and with the products' parting, by detailed balance with such a meeting (or for a single product, with its falling apart at kT/h). They're forward rates, in the limit of high pressure, with any complex in a steady state. An error of 10 kJ/mol changes one eightfold at 300 °C. The shared entropies' error can be tenfold too, and isn't in the spread."}, "known_errors": ["Against measurements on small molecules, ωB97M-V missed three of our five marks. Its reaction enthalpies are off by 7 kJ/mol on average (8%) in 27 cases with no transition metal, which passed, and by 20 (24%) in 14 with one, which missed. Its 16 rates of abstraction are off threefold on average, which passed. Its 12 other rates are off twentyfold, and their changes between like cases by 106%, which missed. The worst are its only two of transition metals: Ti(NMe2)4 with NH3 is ten million times too slow, for no known reason, and Fe(CO)4 with H2, which changes spin, 20,000 times too fast. Its 20 activation energies are off by 7 kJ/mol (42%), which missed. In that order CCSD(T), which lacks that Ti case, is off by 6%, 16%, elevenfold, eightfold and 21%. Four more cases have no calculated rate. Nearly all the rates are of silanes and germanes, and none is of Mo, W, Ru, Rh or Ir, nor of an exchange between centres, a silylation, an addition to an oxo or a transfer of O.", "In 47 random cases with a rate, most of them small, a separate search from other random starts gave one over ten times higher in 1 (2%), by 300,000 times, and over ten times lower in 2.", "DFT refines only the potential's lowest saddle for a stage, unless that fails. ", "No site's model was checked against a measurement on a surface. So a small difference between two sites may be chance."], "molecules": {"SiCl3(CH2CH2CH3)": {"spin": "singlet", "reacting_bonds": ["Si–Cl 2.04 Å, order 1.20"], "charges_e": ["Si +0.36"], "dipole_D": 2.25, "symmetry_number": 1}, "Si(OCH3)(OSiH3)3": {"spin": "singlet", "reacting_bonds": ["C–O 1.42 Å, order 0.87"], "charges_e": ["C -0.02"], "dipole_D": 1.13, "symmetry_number": 1}, "Si(OSiH3)3(OSiCl2(CH2CH2CH3))": {"spin": "singlet", "reacting_bonds": ["Si–O 1.62 Å, order 1.20"], "charges_e": ["Si +0.44"], "dipole_D": 1.78, "symmetry_number": 1}, "CH3Cl": {"spin": "singlet", "reacting_bonds": ["C–Cl 1.77 Å, order 0.97"], "charges_e": ["C -0.08"], "dipole_D": 1.95, "symmetry_number": 3}}, "reaction_enthalpy_at_298_K_kJ_mol": {"ωB97M-V": -67.1, "PW6B95-D3(BJ)": -72.4, "PBE0-D3(BJ)": -63.8, "r²SCAN-D4": -63.8, "range": "8.6 kJ/mol, 13% of their mean size", "signs": "agree"}, "of_which_zero_point_kJ_mol": -0.7, "reaction_entropy_at_298_K_J_mol_K": -54.4, "ωB97M-V_reaction_free_energy_at_1_bar_kJ_mol": {"100 °C": -46.9, "200 °C": -41.6, "300 °C": -36.4, "400 °C": -31.3}, "paths": [{"whole_spin": "singlet", "tries": 224, "path": "The lowest found. A lower one may exist.", "stages": [{"saddle_between": "the reactants' complex and the products' complex, by descents on the potential, whose saddle is like this one", "imaginary_mode_cm-1": "545i", "enthalpy_over_the_free_reactants_at_298_K_kJ_mol": {"ωB97M-V": 220.3, "PW6B95-D3(BJ)": 209.3, "PBE0-D3(BJ)": 227.5, "r²SCAN-D4": 210.7, "range": "18.2 kJ/mol, 8% of their mean size", "signs": "agree"}, "of_which_zero_point_kJ_mol": 0.0, "entropy_at_298_K_J_mol_K": -236.8, "parting": ["Si–Cl 3.43 Å, order 0.08", "C–O 2.06 Å, order 0.26"], "forming": ["Si–O 1.66 Å, order 0.98", "C–Cl 2.61 Å, order 0.40"], "charge_on_the_first_reactants_atoms_e": -0.17, "structure_Å": "C 0.00 0.00 0.00; H -0.04 -0.19 1.09; H 0.33 1.04 -0.15; H 0.77 -0.66 -0.43; C -1.37 -0.25 -0.64; H -2.11 0.43 -0.19; H -1.32 -0.01 -1.72; C -1.84 -1.69 -0.45; H -1.89 -1.93 0.63; H -1.13 -2.40 -0.92; Si -3.48 -2.10 -1.14; Cl -3.42 -2.07 -3.19; Cl -3.94 -0.56 1.89; Cl -4.04 -3.98 -0.59; C -6.00 -1.72 0.79; H -5.51 -2.39 1.48; H -6.39 -0.79 1.19; H -6.50 -2.16 -0.08; O -4.79 -1.14 -0.78; Si -5.27 0.34 -1.38; O -5.81 1.24 -0.18; Si -5.18 2.32 0.93; H -5.72 3.65 0.52; H -5.70 1.99 2.27; H -3.71 2.37 0.86; O -4.00 1.00 -2.12; Si -3.51 1.47 -3.62; H -4.38 0.85 -4.65; H -2.11 1.03 -3.82; H -3.60 2.94 -3.71; O -6.47 0.04 -2.41; Si -7.07 -1.18 -3.34; H -6.39 -1.21 -4.65; H -6.87 -2.47 -2.63; H -8.52 -0.94 -3.52"}], "lowest_complexes_found": [{"what": "the reactants' complex", "enthalpy_over_the_free_reactants_at_298_K_kJ_mol": {"ωB97M-V": -27.1, "PW6B95-D3(BJ)": -31.4, "PBE0-D3(BJ)": -27.0, "r²SCAN-D4": -22.1, "range": "9.3 kJ/mol, 35% of their mean size", "signs": "agree"}, "entropy_at_298_K_J_mol_K": -191.5, "parting": ["Si–Cl 2.04 Å, order 1.19", "C–O 1.42 Å, order 0.86"], "forming": ["Si–O 3.54 Å, order 0.00", "C–Cl 3.58 Å, order 0.00"], "charge_on_the_first_reactants_atoms_e": 0.06}]}], "rates": {"°C": [100, 200, 300, 400], "log10_rate_constant_cm3_per_molecule_and_s": {"ωB97M-V": [-49.5, -42.7, -38.2, -35.0], "PW6B95-D3(BJ)": [-47.9, -41.5, -37.2, -34.1], "PBE0-D3(BJ)": [-50.5, -43.5, -38.8, -35.5], "r²SCAN-D4": [-48.1, -41.6, -37.3, -34.2], "range": [2.6, 2.0, 1.6, 1.4]}, "ωB97M-V_log10_chance_per_collision": [-39.8, -33.1, -28.6, -25.5], "ωB97M-V_limited_at_300_°C_by": "a saddle", "ωB97M-V_tunnelling_factor_at_the_highest_saddle": [1.2, 1.1, 1.1, 1.1]}, "run_times": ["search over shapes, conformers and spins, with the learned potential OrbMol-v2, 3 runs (5 to 21 atoms): 14 to 102 s each on 4 vCPUs (AMD EPYC).", "ωB97X-D3(BJ) relaxations and vibrations, and single points in four functionals, in PySCF (14 atoms): 528 s on 8 vCPUs (AMD EPYC).", "ωB97X-D3(BJ) relaxations and vibrations, and single points in four functionals, in PySCF (21 atoms): 1,387 s on 16 vCPUs (AMD EPYC).", "search over shapes, conformers and spins, with the learned potential OrbMol-v2 (30 atoms): 330 s on 16 vCPUs (AMD EPYC).", "ωB97X-D3(BJ) relaxations and vibrations, and single points in four functionals, in PySCF (30 atoms): 4,693 s on 32 vCPUs (AMD EPYC).", "ωB97X-D3(BJ) relaxations and vibrations, and single points in four functionals, in PySCF (5 atoms): 38 s on 4 vCPUs (AMD EPYC).", "search for a reaction's path, with the learned potential OrbMol-v2, 2 runs (35 atoms): 1,131 to 1,282 s each on 16 vCPUs (Intel Xeon).", "ωB97X-D3(BJ) saddle search and vibrations, and single points in four functionals, in PySCF (35 atoms): 9,967 s on 32 vCPUs (Intel Xeon).", "ωB97X-D3(BJ) relaxation of a complex, its vibrations, and single points in four functionals, in PySCF (35 atoms): 14,042 s on 32 vCPUs (AMD EPYC)."]}